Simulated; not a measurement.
{"property": "how strain changes a point defect's energies", "host": "zircon-type HfSiO4", "formula": "HfSiO4", "defect": "P on a site of Si paired with P on a site of Si", "symbol": "P_Si–P_Si", "method": "Plane-wave PAW DFT, in a supercell of 180 sites with one k-point away from Γ, Gaussian smearing of 0.01 eV and no symmetry, at 0 K and without vibrations, dispersion or spin–orbit coupling. Each charge starts from its own lowest site, structure and spin, which a search of many sites, rebonded shapes and random moves had found in r²SCAN and HSE06, without strain and with an older build. HSE06 relaxed the atoms to 0.005 eV/Å without strain, and to 0.01 at each strain of the series. DD-r²SCAN and r²SCAN each moved the atoms again, without strain. Each method has its own lattice and elastic constants, and its cutoff's middle is 510 eV in HSE06, 570 eV in DD-r²SCAN and 570 eV in r²SCAN. DD-r²SCAN is a dielectric-dependent global hybrid on r²SCAN, whose 26.9% of exact exchange is the inverse of r²SCAN's optical permittivity. Each relaxed cell was searched for lower electronic states. A strained one starts from the unstrained structure and magnetic order, so another form may come lower under strain. Dipoles come from the stress less the perfect supercell's, averaged over the defect's own symmetry. Charged formation energies have Kumagai and Oba's correction, with r²SCAN's static permittivity and its slope in the strain. Their dipoles take the band edge's own slope, in place of the program's estimated offset.", "known_error": "Against measurements, and as a share of their mean size, HSE06 missed the volumes of 12 dopants in Si, Ge, GaAs and diamond by 20% on average, the pressure shifts of 16 levels in Si, Ge, GaAs and InP by 19%, and the traceless dipoles of 6 defects in Si and diamond by 26%, with every clear sign right. Most of those levels' shifts are largely the band's own. No other host was checked, and so no oxide or nitride.", "definitions": "Strain and stress are positive in tension. The conventional cell's a lies along x and its b in the plane of x and y, and tensors are listed as xx, yy, zz, yz, xz and xy. The elastic dipole is minus the formation energy's slope in the strain, with the atoms' chemical potentials fixed. The relaxation volume is that energy's slope in the pressure, where 1 Å³ is 6.24 meV/GPa. It's the crystal's change of volume at a fixed number of sites. An atom's listed neighbours are only its nearest, and may leave out bonds that are over about a tenth longer. A charged defect's values depend on where its electrons go, and have the Fermi level tied to the valence band's top unless they name the conduction band. Where a strain splits either edge, dipoles and slopes take its mean, while the series takes the highest valence state and the lowest conduction one. Under biaxial strain the crystal is a film on the named plane with a free face, and under uniaxial stress a bar along the named direction with free sides, both by linear elasticity. Slopes are for the printed orientation under each equivalent plane or direction. The series takes at each sign the one that lowers the energy most, as if the defect could turn. Each charge is oriented and turned by itself, so the difference of two charges' printed slopes needn't be a level's. The values hold only for the printed form and its copies under the host's symmetry. Any form on an unlike site or along an unlike bond wasn't strained, though it can lie close in energy and have slopes of the other sign.", "notes": ["At the charge +2: In the search this pair lay above its separated parts at every Fermi level, so it isn't bound, and would last only while they can't move.", "At the charge -2: In the search this pair lay above its separated parts at every Fermi level, so it isn't bound, and would last only while they can't move.", "By the search it can also take the charge -6 and -4, at which it wasn't strained."], "host_crystal": {"space_group": "I4_1/amd", "a_b_c_Å": {"HSE06": [6.591, 6.591, 5.958], "DD-r²SCAN": [6.552, 6.552, 5.937], "r²SCAN": [6.581, 6.581, 5.971]}, "volume_per_atom_Å3": {"HSE06": 10.78, "DD-r²SCAN": 10.62, "r²SCAN": 10.78}, "bulk_modulus_GPa": {"HSE06": 231, "DD-r²SCAN": 248, "r²SCAN": 235}, "elastic_constants_in_HSE06_GPa": {"C11": 438, "C12": 66, "C13": 155, "C33": 507, "C44": 116, "C66": 53}, "band_gap_eV": {"HSE06": 7.24, "DD-r²SCAN": 8.67, "r²SCAN": 5.99}, "gap_under_pressure_meV_per_GPa": {"HSE06": 24.6, "DD-r²SCAN": 24.3, "r²SCAN": 24.8}, "dipole_to_add_per_unit_charge_for_the_conduction_band_in_HSE06_eV": [5.8, 5.8, 5.3, 0.0, 0.0, 0.0]}, "states": [{"charge": 2, "net_spin_μB": 0, "structure_in_HSE06": {"point_group_within_0.1_Å": "2/m", "in_words": "One P has 4 O at 1.53 to 1.54 Å, and lies on a site of Si, which in the perfect crystal has 4 neighbours at a mean 1.62 Å. A second has the same distances.", "nearest_atoms_Å": ["P 0.00 1.64 0.75", "P 0.00 -1.64 -0.75", "O 0.00 -2.81 -1.74", "O 0.00 2.81 1.74", "O -1.17 -1.65 0.25", "O 1.17 1.65 -0.25", "O 0.00 0.45 1.72", "O -1.17 1.65 -0.25", "O 0.00 -0.45 -1.72", "O 1.17 -1.65 0.25"]}, "Bader_charges_and_volumes_in_HSE06": "P +3.89 e and 2.7 Å³; P +3.89 e and 2.7 Å³; the perfect host's Hf +2.85 e and 9.4 Å³; the perfect host's O -1.54 e and 13.1 Å³; the perfect host's Si +3.30 e and 2.8 Å³", "elastic_dipole_eV": {"HSE06": [-2.4, -2.2, -10.2, 0.2, 0.0, 0.0], "DD-r²SCAN": [-2.9, -2.8, -10.8, 0.2, 0.0, 0.0], "r²SCAN": [-2.7, -2.5, -10.3, 0.1, 0.0, 0.0]}, "relaxation_volume_Å3": {"HSE06": -2.8, "DD-r²SCAN": -3.0, "r²SCAN": -3.0}, "relaxation_volume_with_the_Fermi_level_at_the_conduction_band_Å3": {"HSE06": 5.1, "DD-r²SCAN": 4.8, "r²SCAN": 5.0}, "slopes_of_the_formation_energy": {"meV_per_%_of_biaxial_strain": {"(0 0 1)": {"HSE06": -16, "DD-r²SCAN": -9, "r²SCAN": -12}}, "meV_per_%_of_strain_under_uniaxial_stress": {"[1 0 0]": {"HSE06": -7, "DD-r²SCAN": -3, "r²SCAN": -5}, "[0 1 0]": {"HSE06": -9, "DD-r²SCAN": -5, "r²SCAN": -7}}}}, {"charge": 0, "net_spin_μB": 0, "structure_in_HSE06": {"point_group_within_0.1_Å": "1", "in_words": "One P has 4 O at 1.53 to 1.54 Å, and lies on a site of Si, which in the perfect crystal has 4 neighbours at a mean 1.62 Å. One P lies between the sites, with 3 O at 1.56 to 1.58 Å and 1 Si at 2.31 Å. A site of Si, which in the perfect crystal has 4 neighbours at a mean 1.62 Å, is empty, with 3 O at 1.60 to 1.62 Å and 1 O at 1.78 Å from its middle.", "nearest_atoms_Å": ["P -2.19 0.33 1.15", "P 1.09 -0.66 -0.81", "O -1.04 0.31 2.15", "O -2.18 1.49 0.15", "O -2.19 -0.85 0.16", "O -3.38 0.34 2.12", "O 1.10 -0.88 0.73", "O 2.26 0.21 -1.42", "O -0.10 0.20 -1.40", "O 1.10 1.61 0.90", "Si 1.09 -2.76 -1.77"]}, "Bader_charges_and_volumes_in_HSE06": "P +3.89 e and 2.7 Å³; P +2.37 e and 7.0 Å³", "elastic_dipole_eV": {"HSE06": [3.3, 3.1, 7.2, -0.5, 0.0, 0.1], "DD-r²SCAN": [3.0, 2.4, 6.9, -0.7, 0.0, 0.1], "r²SCAN": [3.1, 2.6, 6.8, -0.5, 0.0, 0.1]}, "relaxation_volume_Å3": {"HSE06": 2.8, "DD-r²SCAN": 2.4, "r²SCAN": 2.6}, "slopes_of_the_formation_energy": {"meV_per_%_of_biaxial_strain": {"(0 0 1)": {"HSE06": -20, "DD-r²SCAN": -13, "r²SCAN": -15}}, "meV_per_%_of_strain_under_uniaxial_stress": {"[1 0 0]": {"HSE06": -11, "DD-r²SCAN": -9, "r²SCAN": -10}, "[0 1 0]": {"HSE06": -9, "DD-r²SCAN": -2, "r²SCAN": -4}}}}, {"charge": -2, "net_spin_μB": 0, "structure_in_HSE06": {"point_group_within_0.1_Å": "1", "in_words": "One P has 4 O at 1.58 to 1.65 Å and 1 P at 2.21 Å, and lies 0.17 Å from a site of Si, which in the perfect crystal has 4 neighbours at a mean 1.62 Å. One P lies between the sites, with 2 O at 1.58 to 1.59 Å and 1 P at 2.21 Å. A site of Si, which in the perfect crystal has 4 neighbours at a mean 1.62 Å, is empty, with 4 O at 1.69 to 1.79 Å from its middle. The host's other largest moves are O by 0.66 Å and O by 0.38 Å.", "nearest_atoms_Å": ["P 0.32 -1.60 0.83", "P -0.70 0.02 -0.27", "O 1.59 -1.77 -0.09", "O -0.92 1.39 0.49", "O 0.22 0.15 -1.57", "O 0.49 -0.59 2.11", "O -0.74 -2.37 -0.15", "O 0.39 -2.82 1.93", "O 0.35 2.82 -1.79", "O 1.64 1.52 0.71", "O -3.28 0.45 -0.97"]}, "Bader_charges_and_volumes_in_HSE06": "P +3.22 e and 4.3 Å³; P +1.53 e and 9.6 Å³", "elastic_dipole_eV": {"HSE06": [12.9, 11.5, 15.7, 3.4, 3.8, -4.8], "DD-r²SCAN": [12.7, 10.9, 15.4, 3.6, 3.8, -5.1], "r²SCAN": [12.5, 11.0, 15.1, 3.4, 3.7, -4.8]}, "relaxation_volume_Å3": {"HSE06": 9.0, "DD-r²SCAN": 8.1, "r²SCAN": 8.5}, "relaxation_volume_with_the_Fermi_level_at_the_conduction_band_Å3": {"HSE06": 1.1, "DD-r²SCAN": 0.3, "r²SCAN": 0.6}, "slopes_of_the_formation_energy": {"meV_per_%_of_biaxial_strain": {"(0 0 1)": {"HSE06": -148, "DD-r²SCAN": -142, "r²SCAN": -141}}, "meV_per_%_of_strain_under_uniaxial_stress": {"[1 0 0]": {"HSE06": -77, "DD-r²SCAN": -77, "r²SCAN": -75}, "[0 1 0]": {"HSE06": -63, "DD-r²SCAN": -58, "r²SCAN": -59}}}}], "levels": [{"transition": "(+2/0)", "above_the_valence_band_eV": {"HSE06": 5.48, "DD-r²SCAN": 6.41, "r²SCAN": 4.6}, "growth_of_its_distance_from_the_valence_band_meV_per_GPa": {"HSE06": 18, "DD-r²SCAN": 17, "r²SCAN": 17}, "growth_of_its_distance_from_the_conduction_band_meV_per_GPa": {"HSE06": 7, "DD-r²SCAN": 7, "r²SCAN": 8}}, {"transition": "(0/-2)", "above_the_valence_band_eV": {"HSE06": 6.03, "DD-r²SCAN": 6.95, "r²SCAN": 5.13}, "growth_of_its_distance_from_the_valence_band_meV_per_GPa": {"HSE06": 19, "DD-r²SCAN": 18, "r²SCAN": 19}, "growth_of_its_distance_from_the_conduction_band_meV_per_GPa": {"HSE06": 5, "DD-r²SCAN": 6, "r²SCAN": 6}}], "agreement_of_the_methods": "Each of the defect's volumes and slopes has 3 methods. Of the 17 that aren't close to zero, they agree on every sign, and their range is a median 10% of the largest size. They agree on the order of the charges' volumes.", "series_in_HSE06": {"hydrostatic_pressure": {"volume_change_%": [-1.5, 0.0, 1.5], "pressure_GPa": [3.61, 0.0, -3.33], "band_gap_eV": [7.323, 7.238, 7.152], "charge_+2": {"change_in_formation_energy_meV": [-58, 0, 55], "the_same_at_the_conduction_band_meV": [111, 0, -118], "mean_distance_from_P_to_its_4_nearest_O_Å": [1.531, 1.535, 1.539]}, "charge_0": {"change_in_formation_energy_meV": [54, 0, -68], "mean_distance_from_P_to_its_4_nearest_O_Å": [1.531, 1.535, 1.538], "mean_distance_from_P_to_its_3_nearest_O_Å": [1.571, 1.575, 1.579]}, "charge_-2": {"change_in_formation_energy_meV": [177, 0, -205], "mean_distance_from_P_to_its_4_nearest_O_Å": [1.621, 1.627, 1.632], "mean_distance_from_P_to_its_2_nearest_O_Å": [1.585, 1.588, 1.591]}, "(+2/0)_above_the_valence_band_eV": [5.532, 5.476, 5.414], "(0/-2)_above_the_valence_band_eV": [6.094, 6.032, 5.964]}, "biaxial_strain_on_(0 0 1)": {"strain_%": [-2.0, -1.0, 0.0, 1.0, 2.0], "stress_GPa": [-9.11, -4.33, 0.0, 3.88, 7.31], "volume_change_per_unit_strain": 1.39, "band_gap_eV": [7.374, 7.32, 7.238, 7.15, 7.062], "rise_of_the_valence_top_beyond_its_mean_slope_meV": [-2, 1, 0, 5, 11], "charge_+2": {"change_in_formation_energy_meV": [1, 14, 0, -20, -54], "the_same_at_the_conduction_band_meV": [272, 178, 0, -197, -407], "mean_distance_from_P_to_its_4_nearest_O_Å": [1.53, 1.533, 1.535, 1.537, 1.539]}, "charge_0": {"change_in_formation_energy_meV": [1, 10, 0, -30, -80], "mean_distance_from_P_to_its_4_nearest_O_Å": [1.529, 1.532, 1.535, 1.537, 1.538], "mean_distance_from_P_to_its_3_nearest_O_Å": [1.569, 1.572, 1.575, 1.578, 1.58]}, "charge_-2": {"change_in_formation_energy_meV": [223, 126, 0, -173, -378], "mean_distance_from_P_to_its_4_nearest_O_Å": [1.619, 1.623, 1.627, 1.63, 1.632], "mean_distance_from_P_to_its_2_nearest_O_Å": [1.585, 1.587, 1.588, 1.589, 1.59]}, "(+2/0)_above_the_valence_band_eV": [5.475, 5.474, 5.476, 5.47, 5.462], "(0/-2)_above_the_valence_band_eV": [6.143, 6.09, 6.032, 5.961, 5.883]}, "uniaxial_stress_along_[1 0 0]_unless_another_is_named": {"strain_%": [-1.0, 0.0, 1.0], "stress_GPa": [-4.05, 0.0, 3.74], "volume_change_per_unit_strain": 0.66, "band_gap_eV": [7.277, 7.238, 7.197], "charge_+2": {"direction": ["[1 0 0]", null, "[0 1 0]"], "change_in_formation_energy_meV": [5, 0, -12], "the_same_at_the_conduction_band_meV": [82, 0, -94], "mean_distance_from_P_to_its_4_nearest_O_Å": [1.534, 1.535, 1.536]}, "charge_0": {"direction": ["[0 1 0]", null, "[1 0 0]"], "change_in_formation_energy_meV": [0, 0, -12], "mean_distance_from_P_to_its_4_nearest_O_Å": [1.533, 1.535, 1.536], "mean_distance_from_P_to_its_3_nearest_O_Å": [1.574, 1.575, 1.576]}, "charge_-2": {"direction": ["[0 1 0]", null, "[1 0 0]"], "change_in_formation_energy_meV": [49, 0, -90], "mean_distance_from_P_to_its_4_nearest_O_Å": [1.625, 1.627, 1.628], "mean_distance_from_P_to_its_2_nearest_O_Å": [1.587, 1.588, 1.589]}, "(+2/0)_above_the_valence_band_eV": [5.473, 5.476, 5.475], "(0/-2)_above_the_valence_band_eV": [6.057, 6.032, 5.993]}}, "run_times": ["HSE06 relaxation and search for lower states of the perfect supercell, in the DFT code (180 atoms): 38 s on one H200.", "HSE06 relaxation and search for lower states, in the DFT code, 3 runs (180 atoms): 44 to 49 s each on one H100.", "HSE06 relaxations and searches for lower states under strain of the perfect supercell, in the DFT code, 4 runs (180 atoms): 69 to 143 s each on one H200.", "HSE06 relaxations and searches for lower states under strain, in the DFT code, 3 runs (180 atoms): 275 to 309 s each on one H100.", "DD-r²SCAN relaxation and search for lower states of the perfect supercell, in the DFT code (180 atoms): 55 s on one H200.", "DD-r²SCAN relaxation and search for lower states, in the DFT code, 3 runs (180 atoms): 61 to 74 s each on one H100.", "r²SCAN relaxation and search for lower states of the perfect supercell, in the DFT code (180 atoms): 201 s on 16 vCPUs (AMD EPYC).", "r²SCAN relaxation and search for lower states, in the DFT code, 3 runs (180 atoms): 249 to 349 s each on 16 vCPUs (AMD EPYC 9755, Intel Xeon 6975P-C)."]}